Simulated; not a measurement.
{"property": "nucleation of a metal on a surface: a small cluster, flat against heaped", "metal": "Bi", "atoms": 6, "substrate": "W(110)", "series": ["Bi clusters on W(110), by the number of atoms", "Clusters of 6 atoms on W(110), by the metal", "Clusters of 6 Bi atoms, by the substrate"], "slab": "The slab was cut from the bulk crystal, and its lowest 48 atoms are held. Its cell has 96 atoms.", "method": "Plane-wave PAW DFT, with a dipole correction, a 3×3 k-mesh and 0.15 eV of Gaussian smearing, from which the energies are extrapolated to none. r²SCAN+rVV10 (cutoff 450 eV) chose the structures. RPBE (420 eV) and PBEsol (420 eV) relaxed those again wherever they give a value, with no wider search. Each of these has its own lattice constant. In the DFT code each final energy had a search for lower electronic states with collinear spins, which doesn't try every magnetic order. There is no spin–orbit, zero-point or thermal term, and no vibrations were calculated. The free atom is in each method's lowest state, which needn't be the real atom's.", "search": "The learned potentials PET-MAD-S v1.6.0 and PET-OMat-S v1.0.0 (with D3) relaxed 200 random, grown and altered starts, and any that split or came within 4.3 Å of its periodic image was dropped. r²SCAN+rVV10 at 450 eV on a 2×2 k-mesh shifted off Γ began to relax 11 of their low structures, and went on with 5, of which 4 had the full settings. A potential also chose some of the relaxations' steps, but every structure here ends on DFT's own forces (at most 0.06 eV/Å, or 0.08 in the other relaxed methods).", "definitions": "A cluster is heaped if an atom sits on top of others, or stands over 1.2 Å above one and clearly further from the slab, so an upright one counts. Any other is called flat, and can be tilted, puckered or even three-dimensional. Either may be a saddle. One under which a bond of the slab has parted counts apart, as reacted. Reactions, alloying and defects weren't searched for. But for their difference, the energies are of the lower of flat and heaped, and a positive binding is a gain.", "known_errors": "This method missed our own marks against measurements. In r²SCAN+rVV10, dimers' binding on metals had a median error of 47% (0.09 eV; always guessing the measured median gives 34%), too strong in 6 of 14, with the right sign in 10 of 11 changes over 0.1 eV. Lone atoms' binding, nearly all on metals, had a median error of 26% (0.53 eV; always guessing the measured median gives 15%), too strong in 21 of 26, with the right sign in 48 of 62 changes over 0.1 eV. Whether the flat cluster of six is the lower gave the observed wetting in 50 of 59 pairs, and wrongly said 'wets' in 9 and 'does not wet' in 0, while guessing that metals alone are wetted gets 50. No nitride, silica or passivated face was among these. A search of twice the effort from another seed, on 25 random pairs of this sort, ended over 0.1 eV lower for 8 of 129 structures and as much higher for 1 (by at most 1.2 eV, or 11% of that one's binding against free atoms). It found 6 forms that the first hadn't, and missed 3. With a denser mesh (and a metal one layer thicker) or a wider sheet, the binding per atom of 12 clusters of four against free atoms moved by at most 0.09 eV (2%). Heaped less flat moved by at most 0.11 eV (10% of its mean size), but for one case whose new search missed the lowest heap, by 2.0 eV.", "doubts": ["Some of these results are doubtful; see the notes after them."], "energies_eV": {"binding per atom, against lone adatoms": {"r²SCAN+rVV10": -0.04, "PBEsol": -0.01}, "binding of the last atom, against a lone adatom": {"r²SCAN+rVV10": 0.16, "PBEsol": 0.22}, "binding per atom, against free atoms": {"r²SCAN+rVV10": 4.4, "PBEsol": 4.64}, "binding against two clusters, of 4 and 2 atoms": {"r²SCAN+rVV10": 0.33, "PBEsol": 0.39}, "binding against two clusters, of 3 and 3 atoms": {"r²SCAN+rVV10": 0.32, "PBEsol": 0.37}}, "agreement_on_the_sign": {"binding per atom, against lone adatoms": "too close to tell, as a value is within 0.04 eV of zero"}, "changes_of_form": ["In RPBE the flat cluster fell apart."], "forms_not_found": {"heaped": "Of the heaped structures that r²SCAN+rVV10 followed, 2 became flat and 2 fell apart."}, "structures_in_r²SCAN+rVV10": {"surface_cell_ang": [[10.95, -7.74], [7.3, 10.33]], "flat": {"shape": "planar", "raised_atoms": 0, "distances_between_neighbours_ang": [3.34, 3.34, 3.34, 3.34, 3.88], "each_atom's_nearest_in_the_slab_ang": ["W 2.88, W 2.88, W 3.04", "W 2.88, W 2.88, W 3.04", "W 2.79, W 2.89, W 3.13", "W 2.79, W 2.89, W 3.13", "W 2.79, W 2.89, W 3.13", "W 2.79, W 2.89, W 3.13"], "heights_over_the_clean_slab's_highest_atom_but_H_ang": [2.4, 2.4, 2.32, 2.32, 2.32, 2.32], "largest_move_of_a_slab_atom_but_H_ang": 0.11, "bader_charge_e": -0.84, "atoms'_Hirshfeld_moments_muB": [0.0, 0.0, 0.0, 0.0, 0.0, 0.0], "moment_of_the_cell_muB": 0.0, "work_function_eV": 4.44, "binding_within_the_cluster_lifted_off_and_frozen_eV": 5.05, "binding_of_that_frozen_cluster_to_the_slab_eV": 21.34, "distance_to_its_periodic_image_ang": 6.0, "atoms_from_its_middle_ang": ["Bi 1.58 -1.12 0.05", "Bi -1.58 1.12 0.05", "Bi 3.71 1.45 -0.03", "Bi 0.13 3.98 -0.03", "Bi -0.13 -3.98 -0.03", "Bi -3.71 -1.45 -0.03"], "nearest_slab_atoms_ang": ["W -0.96 -5.24 -2.37", "W -4.62 -2.65 -2.37", "W 0.96 5.24 -2.37", "W 4.62 2.65 -2.37", "W 0.90 -2.58 -2.34", "W 2.73 0.02 -2.34", "W -2.73 -0.02 -2.34", "W -0.90 2.58 -2.34", "W 0.00 0.00 -2.28", "W -1.85 -2.62 -2.25", "W 1.85 2.62 -2.25", "W 1.82 -5.19 -2.28", "W 5.50 0.01 -2.28", "W -5.50 -0.01 -2.28", "W -1.82 5.19 -2.28"]}}, "lone_adatom": {"binding_against_the_free_atom_eV": {"r²SCAN+rVV10": 4.44, "RPBE": 3.77, "PBEsol": 4.64}, "in_r²SCAN+rVV10": {"each_atom's_nearest_in_the_slab_ang": ["W 2.81, W 2.81, W 3.14, W 3.16"], "heights_over_the_clean_slab's_highest_atom_but_H_ang": [2.28], "largest_move_of_a_slab_atom_but_H_ang": 0.09, "bader_charge_e": -0.2, "atoms'_Hirshfeld_moments_muB": [0.0], "moment_of_the_cell_muB": 0.0, "work_function_eV": 4.85}}, "free_atom's_unpaired_electrons": {"r²SCAN+rVV10": 3.0, "RPBE": 3.0, "PBEsol": 3.0}, "clean_slab_in_r²SCAN+rVV10": {"work_function_eV": 4.98}, "other_runs": "Those of the lone adatom, the clean slab and the other references are in this pair's record of two atoms, and each smaller cluster's in its own.", "notes_on_the_results": {"doubts": ["With 4 Bi a learned potential gave a lower structure that came too near its periodic image, such as an endless chain, so a larger cell may hold a lower and longer shape."]}, "run_times": ["search for a cluster's structures on the learned potential PET-MAD-S v1.6.0 (102 atoms): 549 s on 8 vCPUs (AMD EPYC).", "search for a cluster's structures on the learned potential PET-OMat-S v1.0.0 (102 atoms): 443 s on 8 vCPUs (AMD EPYC).", "r²SCAN+rVV10 points of a first look at a cluster (first steps chosen on PET-MAD-S v1.6.0, corrected to them), in the DFT code, 5 runs (102 atoms): 197 to 568 s each on 8 vCPUs (AMD EPYC, AMD EPYC 9755, Intel Xeon).", "r²SCAN+rVV10 points of a first look at a cluster (first steps chosen on PET-OMat-S v1.0.0, corrected to them), in the DFT code, 6 runs (102 atoms): 142 to 549 s each on 8 vCPUs (AMD EPYC, AMD EPYC 9755, Intel Xeon).", "r²SCAN+rVV10 points that relax a cluster (first steps chosen on PET-MAD-S v1.6.0, corrected to them), in the DFT code (102 atoms): 379 s on 8 vCPUs (AMD EPYC 9755).", "r²SCAN+rVV10 points that relax a cluster, with the search for lower states (first steps chosen on PET-OMat-S v1.0.0, corrected to them), in the DFT code, 2 runs (102 atoms): 3,748 to 4,487 s each on 32 vCPUs (Intel Xeon).", "r²SCAN+rVV10 points that relax a cluster, with the search for lower states (first steps chosen on PET-MAD-S v1.6.0, corrected to them), in the DFT code, 2 runs (102 atoms): 1,752 to 2,800 s each on 32 vCPUs (AMD EPYC 9755, Intel Xeon).", "r²SCAN+rVV10 points that relax a cluster (first steps chosen on PET-OMat-S v1.0.0, corrected to them), in the DFT code (102 atoms): 3,014 s on 8 vCPUs (AMD EPYC 9755).", "r²SCAN+rVV10 points that relax a cluster, with the search for lower states, in the DFT code, 2 runs (102 atoms): 2,540 to 3,043 s each on 32 vCPUs (AMD EPYC 9755).", "RPBE points that relax a cluster, with the search for lower states (first steps chosen on PET-OMat-S v1.0.0, corrected to them), in the DFT code (102 atoms): 543 s on 32 vCPUs (AMD EPYC 9755).", "PBEsol points that relax a cluster, with the search for lower states (first steps chosen on PET-OMat-S v1.0.0, corrected to them), in the DFT code (102 atoms): 410 s on 32 vCPUs (AMD EPYC 9755).", "r²SCAN+rVV10 single points of a cluster lifted off its slab, with the search for lower states, in the DFT code (6 atoms): 420 s on 8 vCPUs (Intel Xeon)."]}